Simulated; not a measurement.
{"formula": "Gd6PoO12", "space_group": "R-3", "property": "altermagnetism and spin splitting", "method": {"name": "r²SCAN", "program": "dft", "known_error": "Its classing of a given order agreed with a second analysis for all 137 antiferromagnets in our tests, so it is as sure as the calculated order and structure."}, "notes": ["These values belong to the calculated collinear order, which may well not be the real one, and another order would have others.", "The values leave out spin–orbit coupling.", "The remaining notes are on the crystal's structure and ground state.", "Nearly all the compounds of Po from which the hull is built are copies of like elements' compounds, so a missing competing phase is likelier than usual.", "r²SCAN can choose the wrong magnetic order, or give one to a crystal that really has none."], "caution": "The crystal's structure or ground state is in some doubt; see the notes after the results.", "values": {"is_altermagnet": false, "largest_spin_moment_within_a_sphere_μB": 6.84}, "structure": {"cell": {"a": 10.019, "c": 9.541}, "sites": [["Gd", "18f", 0.041, 0.2528, 0.6432], ["Po", "3a", 0, 0, 0], ["O", "18f", 0.0325, 0.2232, 0.4007], ["O", "18f", 0.042, 0.1927, 0.8877]], "relaxed_in": "r²SCAN", "starting_structure": "a guess, made by putting other elements into another crystal's structure, with its cell estimated from like compounds, by learned potentials and a fit to DFT's volumes"}, "ground_state": {"method": "r²SCAN", "program": "dft", "energy_above_hull_meV_per_atom": 0, "magnetic_order": "antiferromagnetic"}, "notes_on_the_results": {"notes": ["In the calculated order, spins are opposed in all of the Gd–Gd pairs at 3.61 Å and in all at 3.65 Å. The real crystal's pattern can be another.", "It isn't an altermagnet, since an inversion takes one spin's atoms to the other's, which makes the two spins' bands the same at every k-point. None of the orders that were searched is one.", "The remaining notes are on the crystal's structure and ground state.", "Spin–orbit coupling narrows the gap in r²SCAN little, if at all. In our tests on such compounds of Pb, Bi or Po, that gap was typically 20 to 30% narrower than HSE06's, which may itself be too wide."]}}